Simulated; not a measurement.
{"property": "how strain changes a point defect's energies", "host": "zinc-blende GaP", "formula": "GaP", "defect": "Nb on a site of Ga", "symbol": "Nb_Ga", "method": "Plane-wave PAW DFT, in a supercell of 256 sites with one k-point away from Γ, Gaussian smearing of 0.01 eV and no symmetry, at 0 K and without vibrations, dispersion or spin–orbit coupling. Each charge starts from its own lowest site, structure and spin, which a search of many sites, rebonded shapes and random moves had found in r²SCAN and HSE06, without strain. Other low shapes or spins were tried again here, and any that came lower was taken. HSE06 relaxed the atoms to 0.005 eV/Å without strain, and to 0.01 at each strain of the series. DD-r²SCAN and r²SCAN each moved the atoms again, without strain. Each method has its own lattice and elastic constants, and its cutoff's middle is 390 eV in HSE06, 450 eV in DD-r²SCAN and 450 eV in r²SCAN. DD-r²SCAN is a dielectric-dependent global hybrid on r²SCAN, whose 10.7% of exact exchange is the inverse of r²SCAN's optical permittivity. G₀W₀ gives only the slope of the host's gap, on r²SCAN's orbitals and lattice and among 6×6×6 k-points. Each relaxed cell was searched for lower electronic states, with an open shell's net spin held. A strained one starts from the unstrained structure and magnetic order, so another form may come lower under strain. Dipoles come from the stress less the perfect supercell's, averaged over the defect's own symmetry. Charged formation energies have Kumagai and Oba's correction, with r²SCAN's static permittivity and its slope in the strain. Their dipoles take the band edge's own slope, in place of the program's estimated offset.", "known_error": "Against measurements, and as a share of their mean size, HSE06 missed the volumes of 12 dopants in Si, Ge, GaAs and diamond by 20% on average, the pressure shifts of 16 levels in Si, Ge, GaAs and InP by 19%, and the traceless dipoles of 6 defects in Si and diamond by 26%, with every clear sign right. Most of those levels' shifts are largely the band's own. No other host was checked, and so no oxide or nitride.", "definitions": "Strain and stress are positive in tension. The conventional cell's a lies along x and its b in the plane of x and y, and tensors are listed as xx, yy, zz, yz, xz and xy. The elastic dipole is minus the formation energy's slope in the strain, with the atoms' chemical potentials fixed. The relaxation volume is that energy's slope in the pressure, where 1 Å³ is 6.24 meV/GPa. It's the crystal's change of volume at a fixed number of sites. An atom's listed neighbours are only its nearest, and may leave out bonds that are over about a tenth longer. A charged defect's values depend on where its electrons go, and have the Fermi level tied to the valence band's top unless they name the conduction band. Where a strain splits either edge, dipoles and slopes take its mean, while the series takes the highest valence state and the lowest conduction one. Under biaxial strain the crystal is a film on the named plane with a free face, and under uniaxial stress a bar along the named direction with free sides, both by linear elasticity. Slopes are for the printed orientation under each equivalent plane or direction. The series takes at each sign the one that lowers the energy most, as if the defect could turn. Each charge is oriented and turned by itself, so the difference of two charges' printed slopes needn't be a level's.", "notes": ["At the charge -1: Another spin lay close in the search, so the spin is uncertain.", "By the search it can also take the charge +2, at which it wasn't strained."], "host_crystal": {"space_group": "F-43m", "a_b_c_Å": {"HSE06": [5.465, 5.465, 5.465], "DD-r²SCAN": [5.444, 5.444, 5.444], "r²SCAN": [5.452, 5.452, 5.452]}, "volume_per_atom_Å3": {"HSE06": 20.4, "DD-r²SCAN": 20.17, "r²SCAN": 20.26}, "bulk_modulus_GPa": {"HSE06": 88, "DD-r²SCAN": 91, "r²SCAN": 88}, "elastic_constants_in_HSE06_GPa": {"C11": 142, "C12": 61, "C44": 72}, "band_gap_eV": {"HSE06": 2.27, "DD-r²SCAN": 2.35, "r²SCAN": 1.85}, "gap_under_pressure_meV_per_GPa": {"HSE06": -20.1, "DD-r²SCAN": -17.8, "r²SCAN": -19.1, "G₀W₀": -13.3}, "dipole_to_add_per_unit_charge_for_the_conduction_band_in_HSE06_eV": [-1.8, -1.8, -1.8, 0.0, 0.0, 0.0]}, "states": [{"charge": 1, "net_spin_μB": 1, "structure_in_HSE06": {"point_group_within_0.04_Å": "-42m", "in_words": "One Nb has 4 P at 2.42 Å, and lies on a site of Ga, which in the perfect crystal has 4 neighbours at a mean 2.37 Å. The largest moments, in μB, are 0.77 on Nb.", "nearest_atoms_Å": ["Nb 0.00 0.00 0.00", "P -1.39 -1.39 -1.42", "P 1.39 1.39 -1.42", "P 1.39 -1.39 1.42", "P -1.39 1.39 1.42"]}, "Bader_charges_and_volumes_in_HSE06": "Nb +1.50 e and 17.2 Å³; the perfect host's Ga +0.97 e and 14.6 Å³; the perfect host's P -0.97 e and 26.2 Å³", "elastic_dipole_eV": {"HSE06": [4.0, 4.0, 5.9, 0.0, 0.0, 0.0], "DD-r²SCAN": [4.4, 4.4, 6.3, 0.0, 0.0, 0.0], "r²SCAN": [4.3, 4.3, 6.1, 0.0, 0.0, 0.0]}, "relaxation_volume_Å3": {"HSE06": 8.4, "DD-r²SCAN": 8.8, "r²SCAN": 9.0}, "relaxation_volume_with_the_Fermi_level_at_the_conduction_band_Å3": {"HSE06": 5.2, "DD-r²SCAN": 6.0, "r²SCAN": 5.9}, "slopes_of_the_formation_energy": {"meV_per_%_of_biaxial_strain": {"(0 0 1)": {"HSE06": -29, "DD-r²SCAN": -33, "r²SCAN": -34}, "(0 1 0), (1 0 0)": {"HSE06": -65, "DD-r²SCAN": -69, "r²SCAN": -68}}, "meV_per_%_of_strain_under_uniaxial_stress": {"[1 1 0], [1 -1 0]": {"HSE06": -14, "DD-r²SCAN": -16, "r²SCAN": -17}, "[1 0 -1], [0 1 1], [0 1 -1], [1 0 1]": {"HSE06": -32, "DD-r²SCAN": -34, "r²SCAN": -33}}}}, {"charge": 0, "net_spin_μB": 2, "structure_in_HSE06": {"point_group_within_0.04_Å": "-43m", "in_words": "One Nb has 4 P at 2.45 Å, and lies on a site of Ga, which in the perfect crystal has 4 neighbours at a mean 2.37 Å. The largest moments, in μB, are 1.46 on Nb.", "nearest_atoms_Å": ["Nb 0.00 0.00 0.00", "P -1.41 -1.41 -1.41", "P 1.41 1.41 -1.41", "P 1.41 -1.41 1.41", "P -1.41 1.41 1.41"]}, "Bader_charges_and_volumes_in_HSE06": "Nb +1.36 e and 18.1 Å³", "elastic_dipole_eV": {"HSE06": [4.1, 4.1, 4.1, 0.0, 0.0, 0.0], "DD-r²SCAN": [4.5, 4.5, 4.5, 0.0, 0.0, 0.0], "r²SCAN": [4.3, 4.3, 4.3, 0.0, 0.0, 0.0]}, "relaxation_volume_Å3": {"HSE06": 7.5, "DD-r²SCAN": 8.0, "r²SCAN": 7.8}, "slopes_of_the_formation_energy": {"meV_per_%_of_biaxial_strain": {"(0 0 1), (0 1 0), (1 0 0)": {"HSE06": -47, "DD-r²SCAN": -52, "r²SCAN": -49}}, "meV_per_%_of_strain_under_uniaxial_stress": {"[1 1 0], [1 -1 0], [1 0 -1], [0 1 1], [0 1 -1], [1 0 1]": {"HSE06": -23, "DD-r²SCAN": -25, "r²SCAN": -24}}}}, {"charge": -1, "net_spin_μB": 1, "structure_in_HSE06": {"point_group_within_0.04_Å": "-42m", "in_words": "One Nb has 4 P at 2.42 Å, and lies on a site of Ga, which in the perfect crystal has 4 neighbours at a mean 2.37 Å. The largest moments, in μB, are 0.73 on Nb.", "nearest_atoms_Å": ["Nb 0.00 0.00 0.00", "P -1.40 -1.40 -1.40", "P 1.40 1.40 -1.40", "P 1.40 -1.40 1.40", "P -1.40 1.40 1.40"]}, "Bader_charges_and_volumes_in_HSE06": "Nb +1.21 e and 18.4 Å³", "elastic_dipole_eV": {"HSE06": [2.7, 2.7, 4.9, 0.0, 0.0, 0.0], "DD-r²SCAN": [2.9, 2.9, 5.5, 0.0, 0.0, 0.0], "r²SCAN": [2.5, 2.5, 5.2, 0.0, 0.0, 0.0]}, "relaxation_volume_Å3": {"HSE06": 6.2, "DD-r²SCAN": 6.7, "r²SCAN": 6.3}, "relaxation_volume_with_the_Fermi_level_at_the_conduction_band_Å3": {"HSE06": 9.5, "DD-r²SCAN": 9.5, "r²SCAN": 9.3}, "slopes_of_the_formation_energy": {"meV_per_%_of_biaxial_strain": {"(0 0 1)": {"HSE06": -11, "DD-r²SCAN": -12, "r²SCAN": -6}, "(0 1 0), (1 0 0)": {"HSE06": -53, "DD-r²SCAN": -59, "r²SCAN": -56}}, "meV_per_%_of_strain_under_uniaxial_stress": {"[1 1 0], [1 -1 0]": {"HSE06": -5, "DD-r²SCAN": -6, "r²SCAN": -3}, "[1 0 -1], [0 1 1], [0 1 -1], [1 0 1]": {"HSE06": -26, "DD-r²SCAN": -29, "r²SCAN": -27}}}}], "levels": [{"transition": "(+1/0)", "above_the_valence_band_eV": {"HSE06": 0.52, "DD-r²SCAN": 0.5, "r²SCAN": 0.3}, "growth_of_its_distance_from_the_valence_band_meV_per_GPa": {"HSE06": -5, "DD-r²SCAN": -5, "r²SCAN": -8}, "growth_of_its_distance_from_the_conduction_band_meV_per_GPa": {"HSE06": -15, "DD-r²SCAN": -12, "r²SCAN": -12}}, {"transition": "(0/-1)", "above_the_valence_band_eV": {"HSE06": 2.14, "DD-r²SCAN": 2.19, "r²SCAN": 1.8}, "growth_of_its_distance_from_the_valence_band_meV_per_GPa": {"HSE06": -8, "DD-r²SCAN": -8, "r²SCAN": -9}, "growth_of_its_distance_from_the_conduction_band_meV_per_GPa": {"HSE06": -12, "DD-r²SCAN": -10, "r²SCAN": -10}}], "agreement_of_the_methods": "Each of the defect's volumes and slopes has 3 methods. Of the 18 that aren't close to zero, they agree on every sign, and their range is a median 10% of the largest size. They agree on the order of the charges' volumes.", "series_in_HSE06": {"hydrostatic_pressure": {"volume_change_%": [-1.5, 0.0, 1.5], "pressure_GPa": [1.36, 0.0, -1.27], "band_gap_eV": [2.246, 2.271, 2.295], "charge_+1": {"change_in_formation_energy_meV": [70, 0, -67], "the_same_at_the_conduction_band_meV": [45, 0, -43], "mean_distance_from_Nb_to_its_4_nearest_P_Å": [2.416, 2.424, 2.432]}, "charge_0": {"change_in_formation_energy_meV": [63, 0, -61], "mean_distance_from_Nb_to_its_4_nearest_P_Å": [2.438, 2.448, 2.457]}, "charge_-1": {"change_in_formation_energy_meV": [53, 0, -52], "mean_distance_from_Nb_to_its_4_nearest_P_Å": [2.413, 2.422, 2.431]}, "(+1/0)_above_the_valence_band_eV": [0.514, 0.521, 0.527], "(0/-1)_above_the_valence_band_eV": [2.134, 2.145, 2.154]}, "biaxial_strain_on_(0 0 1)_unless_another_is_named": {"strain_%": [-2.0, -1.0, 0.0, 1.0, 2.0], "stress_GPa": [-3.21, -1.55, 0.0, 1.46, 2.82], "volume_change_per_unit_strain": 1.14, "band_gap_eV": [2.046, 2.16, 2.271, 2.114, 1.959], "rise_of_the_valence_top_beyond_its_mean_slope_meV": [81, 38, 0, 71, 139], "what_spin–orbit_coupling_would_add_to_that_rise_meV": [0, 0, 0, -18, -24], "charge_+1": {"plane": ["(0 0 1)", "(0 0 1)", null, "(0 1 0)", "(0 1 0)"], "change_in_formation_energy_meV": [118, 62, 0, 1, -9], "the_same_at_the_conduction_band_meV": [-107, -49, 0, -156, -321], "mean_distance_from_Nb_to_its_4_nearest_P_Å": [2.413, 2.418, 2.424, 2.431, 2.438]}, "charge_0": {"change_in_formation_energy_meV": [85, 45, 0, -49, -101], "mean_distance_from_Nb_to_its_4_nearest_P_Å": [2.434, 2.44, 2.448, 2.455, 2.463]}, "charge_-1": {"plane": ["(0 0 1)", "(0 0 1)", null, "(0 1 0)", "(0 1 0)"], "change_in_formation_energy_meV": [-73, -31, 0, -139, -280], "mean_distance_from_Nb_to_its_4_nearest_P_Å": [2.41, 2.416, 2.422, 2.429, 2.437]}, "(+1/0)_above_the_valence_band_eV": [0.488, 0.504, 0.521, 0.471, 0.429], "(0/-1)_above_the_valence_band_eV": [1.986, 2.069, 2.145, 2.055, 1.965], "notes": ["At +2%, (0/-1) lies in the conduction band, so the charge -1 isn't stable in the gap there, though the supercell holds it."]}, "uniaxial_stress_along_[1 1 0]_unless_another_is_named": {"strain_%": [-1.0, 0.0, 1.0], "stress_GPa": [-1.5, 0.0, 1.44], "volume_change_per_unit_strain": 0.56, "band_gap_eV": [2.175, 2.271, 2.183], "rise_of_the_valence_top_beyond_its_mean_slope_meV": [60, 0, 34], "what_spin–orbit_coupling_would_add_to_that_rise_meV": [-17, 0, -6], "charge_+1": {"direction": ["[1 1 0]", null, "[1 0 -1]"], "change_in_formation_energy_meV": [70, 0, 0], "the_same_at_the_conduction_band_meV": [-26, 0, -88], "mean_distance_from_Nb_to_its_4_nearest_P_Å": [2.421, 2.424, 2.427]}, "charge_0": {"change_in_formation_energy_meV": [21, 0, -24], "mean_distance_from_Nb_to_its_4_nearest_P_Å": [2.444, 2.448, 2.451]}, "charge_-1": {"direction": ["[1 1 0]", null, "[1 0 -1]"], "change_in_formation_energy_meV": [-57, 0, -67], "mean_distance_from_Nb_to_its_4_nearest_P_Å": [2.419, 2.422, 2.426]}, "(+1/0)_above_the_valence_band_eV": [0.472, 0.521, 0.497], "(0/-1)_above_the_valence_band_eV": [2.066, 2.145, 2.102]}}, "run_times": ["HSE06 relaxation and search for lower states of the perfect supercell, in the DFT code (256 atoms): 56 s on one H200.", "HSE06 relaxation and search for lower states, in the DFT code, 3 runs (256 atoms): 62 to 183 s each on one H100.", "HSE06 relaxations and searches for lower states under strain of the perfect supercell, in the DFT code, 4 runs (256 atoms): 92 to 179 s each on one H200.", "HSE06 relaxations and searches for lower states under strain of the perfect supercell, in the DFT code (256 atoms): 179 s on one H100.", "HSE06 relaxations and searches for lower states under strain, in the DFT code, 3 runs (256 atoms): 469 to 1,099 s each on one H100.", "r²SCAN relaxation and search for lower states of the perfect supercell, in the DFT code (256 atoms): 176 s on 32 vCPUs (AMD EPYC).", "r²SCAN relaxation, in the DFT code, 2 runs (256 atoms): 420 to 723 s each on 16 vCPUs (AMD EPYC 9755, Intel Xeon Platinum 8488C).", "HSE06 relaxation, in the DFT code, 2 runs (256 atoms): 32 to 44 s each on one H100.", "DD-r²SCAN relaxation and search for lower states of the perfect supercell, in the DFT code (256 atoms): 72 s on one H100.", "DD-r²SCAN relaxation and search for lower states, in the DFT code, 3 runs (256 atoms): 90 to 236 s each on one H100.", "r²SCAN relaxation and search for lower states, in the DFT code, 3 runs (256 atoms): 380 to 1,077 s each on 32 vCPUs (AMD EPYC 9755)."]}